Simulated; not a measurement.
{"film": "amorphous InGaZnO₄ of low density (4.75 g/cm³)", "defect": "one F in place of an O", "series": "F atoms in place of O in amorphous InGaZnO₄ of low density (4.75 g/cm³), from site to site", "method": "Plane-wave PAW DFT in our DFT code, at the one k-point (¼, ¼, ¼) and at the film's own fixed lattice. r²SCAN found the structures, with the middle of a smooth cutoff at 330 eV in the searches and then at 540 eV. HSE06, DD-PBE0 and HISS are single points at those structures, at 510 eV. DD-PBE0 has 1/ε∞ = 0.337 of exact exchange, by the film's calculated ε∞, and HISS is a double range-separated hybrid. An even number of electrons was relaxed without spin, and then tested for a lower magnetic state in r²SCAN, but not in the hybrids. \"HSE06, relaxed\" is no single point, but has each structure converged again in HSE06. At each charge DFT relaxed starting structures about the site. Where a first round of those gave a form of the wanted sort, with an even number of electrons, a learned potential proposed more. The lowest form of that sort was taken, which needn't be the lowest in the cell. Where hops were searched, it then settled, step by step, into any lower minimum that it reaches with its charge kept, either over less than 0.2 eV or, if that minimum is no hop away, by a way no higher than its lowest hop. The film wasn't annealed about it. At +1 it's the ion F⁻ at the chosen O's site, or within 2.5 Å of it. At −1, r²SCAN searched for a form that traps two further electrons on metals, of which one lies within 4.2 Å of that site or of the ion. Where there is none, or the level (+1/−1) lies over the conduction edge, it's a shallow donor as far as this search shows, and any such trap is at most metastable. Its starts had the ion at or beside its site, so that form and level are for an ion that has had no time to diffuse away. Parting into a neutral vacancy and a distant ion is often lower, and is estimated apart, where both were calculated. That adds the vacancy's formation energy to that of the added ion that is its cell's lowest in r²SCAN, with no interaction or barrier. Charge 0 wasn't searched, since all three traps of one electron that we tested gave it to the band in a larger cell. A hop moves the defect by over 1.5 Å, or changes which anions are bonded to each other. It keeps its charge all the way, and in r²SCAN has a barrier back of at least 0.15 eV. Ways on which the charge leaves for a band weren't aimed at, and don't count. A move of under 2.5 Å counts only if the ion both loses a metal and gains one. Changing places with an O was hardly searched. A hop may only cross the void that it's in, and leaving that can take several times as much, so the lowest doesn't show how mobile it is. Its hops were aimed at places between the film's atoms. Most leave its own site vacant, though an O may move in. Those by way of a second vacancy, which may be far lower, weren't searched. A hop's barrier is r²SCAN's highest saddle over the start, with no zero-point energy or correction for images. Where it has several, those within 0.1 eV of that one were tested too, and some lower ones, as where its prefactor is large. Its rate adds the waiting time over any of them that lengthens the wait by a quarter or more in some method. An untested one may still be the slowest. A rate is along that one way, and counts no time in any minimum but the start. A hop's end may fall further. A single hop may be undone, so these aren't the activation energies of diffusion. Climbing-image nudged elastic bands (NEBs) ran towards the likeliest neighbouring minima. A saddle was sought at each hump, and any that converged was relaxed down both sides, until saddles, or NEBs with no hump, joined the two ends, or a few rounds had run. The lowest hops found are given, with each sort of end in turn. Rates are from harmonic transition-state theory with quantum modes and no thermal expansion, times Skodje and Truhlar's tunnelling factor for a parabolic barrier. A prefactor is one saddle's rate divided by exp(−barrier/kT), so it includes the zero-point energy, which the barrier leaves out. Every method's rate has r²SCAN's prefactor, in which any other mode within 15 cm⁻¹ of zero counts as 15. The modes are the whole cell's, at the lower cutoff. Structures and charges are r²SCAN's. A way that was still unjoined after a few rounds of NEBs was dropped, unless those put it under every joined hop, in which case more were run. In, Ga and Zn count as bonded to O, F or N within 2.65, 2.35 and 2.5 Å, and to Cl within 0.35 more. Two anions are bonded within 2.1 Å, or 2.3 with Cl. A metal's count of O leaves out an added O₂. Its bond to O is broken or made if it passes that length by 0.15 Å on both sides.", "film's_making": "The film is modelled by 8 cubic, periodic and stoichiometric cells of 168 atoms, with no surface and no hydrogen of their own. A learned potential cooled each from a melt, at 10 K/ps from 1,900 to 700 K, in a swollen box that it then released, which left it less dense, with wider voids. r²SCAN relaxed the cells to zero pressure, though a cube keeps a shear stress of about 1 GPa, and aged them: it put a vacancy (neutral, and +2) or a proton at each O, or a hydride beside each metal atom, relaxed, undid that and relaxed again, and kept any form that was over 0.04 eV lower with no O–O or metal–metal bond. A wider search can still find lower ones. A sputtered or ALD film isn't made so, and its structure may differ.", "known_errors": "At 14 sites of seven such defects in two compositions, r²SCAN's search was repeated with about twice the starts and paths. Two, of F and Cl in an O's place, found lower starts and hadn't ended. Of the others' 14 lowest barriers, eight stayed within 0.05 eV, and six fell, by 3 to 23%, so a lower hop is often missed. Converged again in cells four times as large, in r²SCAN at the lower cutoff, 13 barriers moved by 0.06 eV (root mean square; 4% of their mean), and one of them by about 20%. Another, which moves 26 atoms, didn't converge there. At the same structures, 94 r²SCAN barriers, none of them O₂'s, differed in VASP by 0.05 eV (root mean square; 4% of their mean), and the oxide ion's by 9%. Against the RPA at the same structures, 131 barriers of F, Cl, N₂ and the oxide ion differed by 8% in r²SCAN, 4% in HSE06, 5% in DD-PBE0 and 14% in HISS (root mean squares, over their mean of 1.3 eV). These defects' prefactors weren't tested, and nor was the harmonic approximation.", "lab_check": "We know of no measured barrier or rate that is surely this defect's, so these values are unchecked.", "cell": {"atoms": "In24 Ga24 Zn24 O96", "side_Å": 13.91, "film's_density_g/cm³": 4.75}, "site": "cell 2, site 127 (InGa2), an O that was chosen at random, apart from its cell's others", "charges": [{"charge": "+1", "start": {"it_is": "a fluoride ion", "its_anions": [{"atom": "F", "its_metals_(and_how_many_O_each_has)": "Ga at 2.04 Å (4 O), In at 2.18 Å (4 O)", "Bader_charge_e": -0.8}]}, "search": "18 relaxations at neighbouring places, 12 NEBs and 10 saddles, some of which may be the same", "hops": [{"hop": "F moves to another place", "its_move_Å": 4.68, "its_metals": {"kept": "none", "lost": "InGa", "gained": "Zn2"}, "from_its_site_at_the_start_and_the_end_Å": [0.7, 4.3], "an_O_ends_within_1_Å_of_where_it_was": false, "saddles_on_the_way": 2, "film's_change": {"furthest_move": "F by 4.68 Å", "move_over_0.5_Å": "1 F, 3 O and 1 Zn", "bonds_broken": "1 Zn–O", "bonds_made": "1 Zn–O"}, "saddle": {"its_unstable_mode_moves_most": "F", "its_anions": [{"atom": "F", "its_metals_(and_how_many_O_each_has)": "Ga at 1.93 Å (4 O), Zn at 2.13 Å (4 O), Zn at 2.15 Å (4 O)", "Bader_charge_e": -0.81}], "atoms_within_3.5_Å_of_the_moving_F_xyz": "F 0.00 0.00 0.00; Ga -0.20 -1.61 -1.03; Zn -0.33 1.44 -1.54; Zn 0.28 1.40 1.60; O -0.55 -0.30 -2.40; O 0.36 -2.40 0.61; O -0.79 2.38 0.16; Zn -0.11 -1.21 2.31; O 1.36 -0.02 2.36; O -1.16 0.50 2.73; O 1.42 -2.22 -1.93; O -1.83 -2.54 -1.31", "imaginary_wavenumber_cm⁻¹": 106}, "end": {"it_is": "a fluoride ion", "its_anions": [{"atom": "F", "its_metals_(and_how_many_O_each_has)": "Zn at 1.96 Å (3 O), Zn at 2.14 Å (4 O)", "Bader_charge_e": -0.8}]}, "end_over_the_start_eV": {"r²SCAN": 0.85, "HSE06": 0.89, "DD-PBE0": 0.97, "HISS": 1.05, "HSE06, relaxed": 0.86}, "barrier_eV": {"r²SCAN": 1.29, "HSE06": 1.35, "DD-PBE0": 1.35, "HISS": 1.42, "HSE06, relaxed": 1.34}, "barrier's_range_across_methods": {"eV": 0.13, "percent_of_their_mean": 10}, "zero-point_change_eV": -0.02, "rates": {"100 °C": {"prefactor_THz": 11.0, "log10_of_the_rate_per_second": {"r²SCAN": -4.4, "HSE06": -5.2, "DD-PBE0": -5.2, "HISS": -6.1, "HSE06, relaxed": -5.0}, "range_in_decades": 1.7}, "250 °C": {"prefactor_THz": 10.0, "log10_of_the_rate_per_second": {"r²SCAN": 0.6, "HSE06": 0.0, "DD-PBE0": 0.0, "HISS": -0.6, "HSE06, relaxed": 0.2}, "range_in_decades": 1.2}, "400 °C": {"prefactor_THz": 10.0, "log10_of_the_rate_per_second": {"r²SCAN": 3.4, "HSE06": 2.9, "DD-PBE0": 2.9, "HISS": 2.4, "HSE06, relaxed": 3.0}, "range_in_decades": 1.0}}}], "barriers_of_the_other_hops_that_were_found,_in_r²SCAN_at_the_lower_cutoff_eV": [2.31, 2.31, 2.45]}], "note_on_the_runs": "A run of rough relaxations has up to four, with the time of all and the steps of the longest.", "run_times": ["rough r²SCAN relaxations of a search, in our DFT code, 5 runs (168 atoms): 620 to 1,553 s each on 4 vCPUs (AMD EPYC, Intel Xeon).", "rough r²SCAN bands, with their saddles and descents, in our DFT code, 12 runs (168 atoms): 197 to 3,771 s each on 4 vCPUs (AMD EPYC, Intel Xeon).", "r²SCAN saddle search and single point, in our DFT code (168 atoms): 350 s on 8 vCPUs (AMD EPYC).", "single points in HSE06, DD-PBE0, HISS, with the search for lower states, in our DFT code, 2 runs (168 atoms): 47 to 57 s each on one H100.", "HSE06 saddle search and single point, in our DFT code (168 atoms): 34 s on one H100.", "r²SCAN relaxation and single point, in our DFT code (168 atoms): 255 s on 8 vCPUs (AMD EPYC).", "HSE06 relaxation and single point, in our DFT code (168 atoms): 27 s on one H100.", "the whole cell's rough r²SCAN force constants, by finite differences, in our DFT code, 2 runs (168 atoms): 282 to 287 s each on one H100."]}